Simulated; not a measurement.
{"title": "O dissolved in MoP, between its sites and at its vacancies", "series": ["Light impurities in MoP, at Mo vacancies", "Light impurities in MoP, at P vacancies", "Light impurities in MoP, between the sites", "O in conducting borides, oxides and phosphides, at vacancies", "O in conducting borides, oxides and phosphides, between the sites"], "method": "Plane-wave PAW DFT in VASP 6.6.1, in a neutral periodic cell of the ideal crystal, of fixed size, with no spin–orbit coupling. The supercells have no spin, though PBEsol tested the guest's main structures for a moment. The learned potentials PET-MAD-S 1.6 and PET-OMAD-S 1.0 proposed structures and shaped the optimiser's steps, and give none of the values. r²SCAN relaxed them with quicker settings: a coarse 2×2×2 k-mesh, a smearing of 0.2 eV, a cutoff of 400 eV, and softer PAW datasets, some with fewer semicore shells. Those also gave the guest's force constants, by central differences with the host held still. Its final energies are single points at 500 eV, with the recommended or harder datasets, on a 5×5×5 mesh in the coarse mesh's density (Harris's energy), extrapolated from a smearing of 0.1 eV to none. For those each structure was given any symmetry that it had within 0.1 Å, and stretched to those datasets' lattice, which was relaxed at 800 eV. r²SCAN+rVV10, PBEsol and RPBE gave single points at those structures on the coarse mesh, stretched to each one's own lattice (for r²SCAN+rVV10 only to first order, by the pressure), and take r²SCAN's correction for the mesh and its force constants. Each relaxed its own gases and elements.", "search": "Each potential relaxed the guest from starts all over the crystal and within 2.8 Å of each vacancy, and shook the lowest forms. Forms with a neighbour of another element in the vacancy, and the guest at that neighbour's site, were also sought. r²SCAN screened the unlike low ones by single points, and relaxed the likeliest. A lower form can be missed, and the guest meets no other defect or guest. Twenty random cases were searched again, harder and from another seed but with the same potentials. They gave no lower interstitial, and one trap that was 0.04 eV lower. ", "definitions": "A solution energy is that of putting one guest atom in the crystal, in the lowest form found, and is positive where that costs energy. It's static unless it has the zero-point energies, of the guest and the gas alone. At a vacancy the guest may take the empty site or lie beside it, and the removed atom joins its own pure element (body-centred cubic Mo; black P), so those energies are lower in a crystal that is poor in that element, and the sites are not for one equilibrium. A binding energy is that gained when an interstitial guest meets a vacancy that is already there. A solubility is the guests per host atom in equilibrium with 1 bar of each named gas, for an ideal gas and guests that don't meet. Above about −2 it only says how far the guest's activity must fall for the solution to be dilute, and any compound that the guest forms with the host would cap it. Values at a temperature count the guest's own harmonic vibrations and its equivalent places, but not the host's vibrations, expansion, melting or changes of phase, which can be worth a decade or two. A relaxation volume is the defect's swelling of the crystal at a fixed shape: the rise in the cell's pressure times its volume, over the bulk modulus for an even scaling of the perfect crystal. A free crystal's can differ much where the crystal is anisotropic or its atoms shift under pressure, and a small one even in sign. The strain energy is roughly what the even swelling would release, and hasn't been taken off.", "known_errors": "We found no sound measurement for this sort of guest and host, so these values are unchecked. In tests, a still finer mesh moved solution and binding energies by up to 0.07 eV (6%) in eight cases, harder datasets at 600 eV by up to 0.04 eV (1%) in six, and a self-consistent density moved five solution energies by up to 0.03 eV (1%). Seventeen metals' vacancies were within 3% of a second program's. The fine mesh's own correction can be 0.6 eV (20 to 60%), so the other methods, which borrow it, aren't wholly independent. The cell's size wasn't tested. Relaxation volumes come from the coarse mesh, and were up to 12% off for five interstitials, and probably about 20% for copper's vacancy, though one doubtful test gave 50%.", "host": {"name": "MoP", "structure": "WC type", "space_group": "P-6m2 (187)", "r²SCAN lattice constants, Å": [3.237, 3.237, 3.184], "r²SCAN bulk modulus, under a uniform stretch with no relaxation, GPa": 233, "supercell": "128 sites, about 13 Å or more from their images", "formation energy, eV per atom": {"r²SCAN": -0.7, "r²SCAN+rVV10": -0.72, "PBEsol": -0.76, "RPBE": -0.63}, "r²SCAN mean Bader charges, e": {"Mo": 0.76, "P": -0.76}}, "forms": {"as an interstitial": {"solution energy, eV": {"from O₂ gas": {"static": {"r²SCAN": 0.24, "r²SCAN+rVV10": 0.14, "PBEsol": 0.31, "RPBE": 0.78}, "with zero-point energies": {"r²SCAN": 0.28, "r²SCAN+rVV10": 0.18, "PBEsol": 0.36, "RPBE": 0.82}}, "from H₂O, leaving H₂": {"static": {"r²SCAN": 2.72, "r²SCAN+rVV10": 2.63, "PBEsol": 2.95, "RPBE": 3.14}, "with zero-point energies": {"r²SCAN": 2.51, "r²SCAN+rVV10": 2.42, "PBEsol": 2.74, "RPBE": 2.94}}}, "agreement": "r²SCAN, r²SCAN+rVV10, PBEsol and RPBE put the static solution energy from O₂ gas from 0.14 to 0.78 eV, a spread of 267% of r²SCAN's value.", "log₁₀ of the solubility in this form": {"under O₂": {"100 °C": {"r²SCAN": -8.6, "r²SCAN+rVV10": -7.3, "PBEsol": -9.6, "RPBE": -15.9}, "400 °C": {"r²SCAN": -7.0, "r²SCAN+rVV10": -6.3, "PBEsol": -7.6, "RPBE": -11.1}, "800 °C": {"r²SCAN": -6.2, "r²SCAN+rVV10": -5.8, "PBEsol": -6.6, "RPBE": -8.8}}, "under H₂O and H₂": {"100 °C": {"r²SCAN": -36.9, "r²SCAN+rVV10": -35.6, "PBEsol": -40.0, "RPBE": -42.7}, "400 °C": {"r²SCAN": -21.5, "r²SCAN+rVV10": -20.8, "PBEsol": -23.3, "RPBE": -24.8}, "800 °C": {"r²SCAN": -14.3, "r²SCAN+rVV10": -13.8, "PBEsol": -15.4, "RPBE": -16.3}}}, "r²SCAN's lowest form": {"form": "The guest lies 1.87 Å from the nearest site, which is one of Mo.", "guest's nearest atoms' distances, Å": {"Mo": [2.01, 2.01, 2.01], "P": [2.56, 2.56, 2.56, 2.56, 2.56, 2.56]}, "guest's Bader charge, e": -1.13, "guest's Bader volume, Å³": 8.2, "quanta of the guest's vibrations, meV": [37, 76, 76], "relaxation volume, Å³": 8.9, "strain energy of the fixed cell, eV": 0.03, "atoms around the guest (x y z from it, Å)": "Mo 0.00 2.01 0.00; Mo 1.74 -1.00 0.00; Mo -1.74 -1.00 0.00; P 0.00 -1.95 -1.65; P 0.00 -1.95 1.65; P 1.69 0.98 -1.65; P 1.69 0.98 1.65; P -1.69 0.98 -1.65; P -1.69 0.98 1.65"}}, "at the Mo vacancy": {"lone vacancy's formation energy, eV": {"r²SCAN": 2.3, "r²SCAN+rVV10": 2.41, "PBEsol": 2.4, "RPBE": 2.09}, "solution energy, with the making of the vacancy, eV": {"from O₂ gas": {"static": {"r²SCAN": 1.64, "r²SCAN+rVV10": 1.62, "PBEsol": 1.61, "RPBE": 1.85}, "with zero-point energies": {"r²SCAN": 1.67, "r²SCAN+rVV10": 1.64, "PBEsol": 1.64, "RPBE": 1.88}}, "from H₂O, leaving H₂": {"static": {"r²SCAN": 4.13, "r²SCAN+rVV10": 4.11, "PBEsol": 4.25, "RPBE": 4.22}, "with zero-point energies": {"r²SCAN": 3.9, "r²SCAN+rVV10": 3.87, "PBEsol": 4.02, "RPBE": 4.0}}}, "binding energy, eV": {"static": {"r²SCAN": 0.89, "r²SCAN+rVV10": 0.93, "PBEsol": 1.1, "RPBE": 1.01}, "with zero-point energies": {"r²SCAN": 0.92, "r²SCAN+rVV10": 0.95, "PBEsol": 1.12, "RPBE": 1.03}}, "agreement": "r²SCAN, r²SCAN+rVV10, PBEsol and RPBE put the static binding energy from 0.89 to 1.10 eV, a spread of 24% of r²SCAN's value.", "log₁₀ of the vacancies per host atom that would trap half of the guests": {"100 °C": {"r²SCAN": -13.3, "r²SCAN+rVV10": -13.8, "PBEsol": -16.0, "RPBE": -14.8}, "400 °C": {"r²SCAN": -7.8, "r²SCAN+rVV10": -8.1, "PBEsol": -9.3, "RPBE": -8.7}, "800 °C": {"r²SCAN": -5.3, "r²SCAN+rVV10": -5.5, "PBEsol": -6.3, "RPBE": -5.8}}, "in r²SCAN": {"form": "The guest lies 1.59 Å from the nearest site, which is one of Mo. Site with no atom of its own within 0.7 Å: Mo (1.6 Å from the guest).", "guest's nearest atoms' distances, Å": {"Mo": [2.04, 2.04], "P": [2.44, 2.44, 2.44, 2.44]}, "guest's Bader charge, e": -1.05, "guest's Bader volume, Å³": 9.8, "quanta of the guest's vibrations, meV": [37, 47, 62], "relaxation volume, Å³": 1.7, "strain energy of the fixed cell, eV": 0.0, "atoms around the guest (x y z from it, Å)": "Mo 1.86 -0.83 0.00; Mo 0.21 2.03 0.00; P -1.45 1.05 1.65; P -1.45 1.05 -1.65; P 0.19 -1.79 1.65; P 0.19 -1.79 -1.65; P 1.90 1.10 1.64; P 1.90 1.10 -1.64"}}, "at the P vacancy": {"lone vacancy's formation energy, eV": {"r²SCAN": 3.19, "r²SCAN+rVV10": 3.32, "PBEsol": 3.19, "RPBE": 2.77}, "solution energy, with the making of the vacancy, eV": {"from O₂ gas": {"static": {"r²SCAN": 0.7, "r²SCAN+rVV10": 0.68, "PBEsol": 0.81, "RPBE": 0.93}, "with zero-point energies": {"r²SCAN": 0.72, "r²SCAN+rVV10": 0.71, "PBEsol": 0.83, "RPBE": 0.95}}, "from H₂O, leaving H₂": {"static": {"r²SCAN": 3.18, "r²SCAN+rVV10": 3.17, "PBEsol": 3.44, "RPBE": 3.29}, "with zero-point energies": {"r²SCAN": 2.96, "r²SCAN+rVV10": 2.94, "PBEsol": 3.22, "RPBE": 3.07}}}, "binding energy, eV": {"static": {"r²SCAN": 2.73, "r²SCAN+rVV10": 2.78, "PBEsol": 2.69, "RPBE": 2.62}, "with zero-point energies": {"r²SCAN": 2.74, "r²SCAN+rVV10": 2.79, "PBEsol": 2.71, "RPBE": 2.64}}, "agreement": "r²SCAN, r²SCAN+rVV10, PBEsol and RPBE put the static binding energy from 2.62 to 2.78 eV, a spread of 6% of r²SCAN's value.", "log₁₀ of the vacancies per host atom that would trap half of the guests": {"100 °C": {"r²SCAN": -37.7, "r²SCAN+rVV10": -38.4, "PBEsol": -37.3, "RPBE": -36.3}, "400 °C": {"r²SCAN": -21.2, "r²SCAN+rVV10": -21.6, "PBEsol": -21.0, "RPBE": -20.5}, "800 °C": {"r²SCAN": -13.6, "r²SCAN+rVV10": -13.8, "PBEsol": -13.5, "RPBE": -13.1}}, "in r²SCAN": {"form": "The guest is on a site of P, 0.56 Å from its centre.", "guest's nearest atoms' distances, Å": {"Mo": [2.08, 2.08, 2.08]}, "guest's Bader charge, e": -1.11, "guest's Bader volume, Å³": 10.3, "quanta of the guest's vibrations, meV": [50, 52, 52], "relaxation volume, Å³": -2.6, "strain energy of the fixed cell, eV": 0.0, "atoms around the guest (x y z from it, Å)": "Mo 0.00 -1.79 -1.05; Mo -1.55 0.90 -1.05; Mo 1.55 0.90 -1.05; P 0.00 0.00 -2.71; Mo 0.00 -1.89 2.19; Mo -1.64 0.95 2.19; Mo 1.64 0.95 2.19; P 3.20 0.00 0.57; P -3.20 0.00 0.57; P -1.60 2.77 0.57; P 1.60 2.77 0.57; P 1.60 -2.77 0.57; P -1.60 -2.77 0.57"}}}, "run_times": ["a perfect crystal, relaxed in r²SCAN in VASP, 4 runs (1 to 4 atoms): 63 to 2,263 s each on 32 vCPUs (AMD EPYC, Intel Xeon).", "a perfect crystal, relaxed in PBEsol in VASP, 3 runs (1 to 4 atoms): 40 to 911 s each on 32 vCPUs (AMD EPYC).", "a perfect crystal, relaxed in RPBE in VASP, 3 runs (1 to 4 atoms): 49 to 3,740 s each on 32 vCPUs (AMD EPYC, Intel Xeon).", "a perfect crystal, relaxed in r²SCAN+rVV10 in VASP, 3 runs (1 to 4 atoms): 50 to 1,752 s each on 32 vCPUs (AMD EPYC).", "a reference gas, relaxed in r²SCAN in VASP, with its vibrations, 3 runs (2 to 3 atoms): 197 to 478 s each on 16 vCPUs (AMD EPYC).", "a reference gas, relaxed in PBEsol in VASP, with its vibrations, 3 runs (2 to 3 atoms): 195 to 297 s each on 16 vCPUs (AMD EPYC, Intel Xeon).", "a reference gas, relaxed in RPBE in VASP, with its vibrations, 3 runs (2 to 3 atoms): 90 to 297 s each on 16 vCPUs (AMD EPYC, Intel Xeon).", "a reference gas, relaxed in r²SCAN+rVV10 in VASP, with its vibrations, 3 runs (2 to 3 atoms): 550 to 1,077 s each on 16 vCPUs (AMD EPYC).", "single points in r²SCAN and r²SCAN+rVV10 in VASP, with Bader charges by critic2, and r²SCAN's levels on the fine mesh, 8 runs (127 to 129 atoms): 2,686 to 11,549 s each on 32 vCPUs (AMD EPYC, Intel Xeon).", "a PBEsol single point in VASP, on the coarse mesh, 8 runs (127 to 129 atoms): 669 to 1,150 s each on 16 vCPUs (AMD EPYC, Intel Xeon).", "a RPBE single point in VASP, on the coarse mesh, 8 runs (127 to 129 atoms): 941 to 1,545 s each on 16 vCPUs (AMD EPYC, Intel Xeon).", "a search for forms and paths with the learned potential PET-MAD-S 1.6, which only proposes structures (129 atoms): 753 s on 8 vCPUs (Intel Xeon).", "a search for forms and paths with the learned potential PET-OMAD-S 1.0, which only proposes structures (129 atoms): 640 s on 8 vCPUs (AMD EPYC).", "the choice of the next runs, with any further paths from the learned potential PET-MAD-S 1.6, 4 runs: 1 to 2 s each on 4 vCPUs (AMD EPYC, Intel Xeon).", "a r²SCAN single point in VASP, to screen a proposed structure, 18 runs (127 to 129 atoms): 720 to 1,455 s each on 16 vCPUs (AMD EPYC, Intel Xeon).", "a r²SCAN relaxation in VASP, with the guest's force constants, 4 runs (128 to 129 atoms): 3,066 to 4,017 s each on 32 vCPUs (AMD EPYC, Intel Xeon).", "a r²SCAN search for a saddle in VASP, with the guest's force constants and a descent to its ends, 2 runs (129 atoms): 9,235 to 18,506 s each on 32 vCPUs (Intel Xeon).", "PBEsol single points in VASP, with and without spin, 4 runs (128 to 129 atoms): 2,234 to 2,613 s each on 16 vCPUs (AMD EPYC, Intel Xeon).", "a search for single sites' forms with the learned potential PET-MAD-S 1.6, which only proposes structures, 2 runs (127 atoms): 249 to 324 s each on 4 vCPUs (Intel Xeon).", "a search for single sites' forms with the learned potential PET-OMat-S 1.0, which only proposes structures, 2 runs (127 atoms): 168 to 253 s each on 4 vCPUs (Intel Xeon).", "a r²SCAN relaxation in VASP, 2 runs (127 atoms): 1,623 to 1,625 s each on 32 vCPUs (AMD EPYC).", "a search for the guest's forms at a vacancy with the learned potential PET-MAD-S 1.6, which only proposes structures, 4 runs (128 atoms): 214 to 791 s each on 8 vCPUs (AMD EPYC, Intel Xeon).", "a search for the guest's forms at a vacancy with the learned potential PET-OMAD-S 1.0, which only proposes structures, 2 runs (128 atoms): 139 to 177 s each on 8 vCPUs (AMD EPYC)."]}